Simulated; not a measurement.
{"series": "Thermal ALD from Ti(N(CH3)2)3Cp and SiH4 and then H2", "what_changes": "the film or its face", "about": "These values are gathered from the members' own records, and the series may have further members that aren't given here. A pair of members is compared in the methods that have both. The methods disagree on it if two put it in opposite orders, each by more than any stated margin, and it's otherwise too close to tell if one is within that margin. Signs are counted likewise. A percentage is null where the mean size is within the margin. Agreement between methods doesn't show that they're right.", "quantities": [{"quantity": "the lowest temperature at which one dose of the precursor by itself leaves a C atom a nm² in broken ligands, in K", "methods_and_checks": ["Our own mean-field simulations of thermal ALD on one face of the film, every 25 °C from 50 to 650 °C, with rate constants from plane-wave DFT: rev-vdW-DF2's structures and vibrations, and each functional's single points. Doses are 10 Pa of the precursor for 2 s and 100 Pa of each co-reactant for 10 s. optB88-vdW is close kin to rev-vdW-DF2, and RPBE has no dispersion, which can give a molecule a false barrier to landing. The model has only the film's own surface and buries free carbon only where a quantity says so, so it can miss the decomposition that ends a real window. It assumes that by-products never return, so that an uphill cycle can run, that a dose of Si or B limits itself, and that just one layer of a compound film can react in a cycle, and mixes freely. It also assumes that H and a co-reactant's own species don't crowd the precursor's, though in DFT's layers they do. Many windows rest on that, so a note gives rev-vdW-DF2's value with shared crowding where it differs. Each cycle has its own list of steps, whose choice can change a carbon-bearing precursor's growth hundreds of times, and decide whether there is any. A full layer can jam, since a step's products need their whole size in it, which can give a false lack of growth. Growth can be very sensitive to those sizes: making one residue 7% smaller cut one cycle's a hundredfold, and giving fragments that differ only in H their own sizes, in place of one, moved some onsets by over 200 K, in several functionals alike. Growth counts as the film's where it's near its composition, the precursor doesn't go on depositing with its residues, and no one foreign solid stays favoured, with over one atom a nm² of its foreign elements on the face, through all the doses (in unlimited growth, the precursor's) of the last cycle, or of most of the last ones where they swing. One usually is after some dose, so a real film may be impure. Growth doesn't count as self-limited where a longer dose of the precursor, or of a co-reactant with Al or Zn, was found to raise the deposit steeply, to several layers. All four functionals put every checked deposition from a halide, a carbonyl or RuO4 too far uphill, by about half of its enthalpy's mean size, so a lack of growth, or etching, may be false even where they agree. This model missed our pass mark against published processes (70% of each outcome right, and temperatures within 50 K, better than guessing their median and 75% in order). So did an earlier version, whose cases guided its changes. It ran at its own doses, on flat faces, and is fitted to no case, but wasn't built blind to any. Growth counted, self-limited or not, at any temperature that the paper tried, unless one foreign solid stayed favoured. The figures are rev-vdW-DF2's. Its new cases are too few for a pass. Of 6 processes that grew the metal, it grew it in 3, but all of those are just old cases with one more dose. In 6 that grew an oxide or a nitride, it grew no metal, but nothing else either. For 7 precursors, its temperatures of decomposition were a mean 219 K from the published ones (42% of the absolute temperature; +162 K with its sign), or 120 K (23%; +40 K) if their carbon can become graphite, against 85 K for guessing their median. Many of the published ones are only upper bounds, and one is disputed. On the old cases, which are no test of the changes, it grew the metal in 19 of the 24 that did (RPBE in 4, and rev-vdW-DF2 in 2 if every adsorbate crowds every other), and wrongly in 3 of the 11 that didn't. It was off by 78 K (16%; +58 K) in 18 lowest reported temperatures of growth, against 47 K for guessing, and by 267 K (50%; +255 K) in 8 of decomposition, or 126 K (24%; +37 K) with graphite, against 86 K. Temperatures outside 50 to 650 °C count as those ends, and without graphite 9 of the 15 precursors didn't decompose below 650 °C. Most of the processes that grew the metal burn the ligands of Ru, Rh or Ir, and none confirms the model's growth from a chloride, or of a silicide or an aluminide. The model also missed our pass mark on published processes for Co, Cu, Ni, Pt, W and four nitrides, with no silicide or aluminide among them. They were listed beforehand, but the model was then changed after runs on closely related cycles, and a few weren't calculated. In rev-vdW-DF2 it grew the metal in 13 of 15 that did (7 if every adsorbate crowds every other, and 4 in RPBE), though two of those were only a Cu precursor's own decomposition. The count stayed at 13 until more of nitrogen's steps were added, which made it 14, but that came after these results had been seen, so the gain is no test. It grew the metal in just 2 of 12 more that had been set aside as poorer tests. It grew a conducting nitride in 2 of 10 that did, and only from 450 °C. Of 28 that gave an oxide, another nitride or nothing, it wrongly grew the conductor in 11 (4 with that crowding), and nothing in 14. With O₂ or O₃ as the only co-reactant, all 12 processes of Co, Cu, Ni and W really gave oxides, but it gave the metal in 7. It was off by a mean 122 K (23% of the absolute temperature; +89 K with its sign) in 11 lowest reported temperatures of growth, most of all on the nitrides, against 79 K for guessing their median. In 11 temperatures of decomposition, many only bounds and none on Cu or Ni, it was off by 264 K (51%; +264 K), or 135 K (26%; +84 K) with graphite, against 66 K. Those figures count as 650 °C the 2 that didn't grow below that, and the 7 that didn't decompose (1 with graphite)."], "members": [{"member": "C49-TiSi₂(021)", "note": "None up to 923 K in RPBE. Perhaps lower in rev-vdW-DF2, r²SCAN+rVV10 and optB88-vdW. With shared crowding, none. The precursor's carbon has no sink in the model's main runs, so any that stays shuts the face, and limits the growth by assumption. A lack of deposition by the precursor alone, or a window's upper end, is therefore no sign that it's stable. In the other limit, if its carbon can also become graphite with no barrier, which may be too easy, the precursor alone first goes on depositing at 575 °C in rev-vdW-DF2. Only bare C atoms and chains become graphite, so any other fragments can jam the face, and delay that by over 100 K.", "rev-vdW-DF2": 323.0, "r²SCAN+rVV10": 323.0, "optB88-vdW": 323.0}, {"member": "C54-TiSi₂(111)", "note": "None up to 923 K in RPBE. With shared crowding, 423 K. The precursor's carbon has no sink in the model's main runs, so any that stays shuts the face, and limits the growth by assumption. A lack of deposition by the precursor alone, or a window's upper end, is therefore no sign that it's stable. In the other limit, if its carbon can also become graphite with no barrier, which may be too easy, the precursor alone first goes on depositing at 575 °C in rev-vdW-DF2. Only bare C atoms and chains become graphite, so any other fragments can jam the face, and delay that by over 100 K.", "rev-vdW-DF2": 398.0, "r²SCAN+rVV10": 423.0, "optB88-vdW": 423.0}, {"member": "C54-TiSi₂(131)", "note": "None up to 923 K in RPBE. Perhaps lower in rev-vdW-DF2, r²SCAN+rVV10 and optB88-vdW. As the precursor lands, a ligand already lets go of much of its hold on the metal, so its binding includes that, and its first barriers aren't those of the whole molecule. Whether a search finds such a form is partly chance, and can make similar precursors' binding differ by over 2 eV. The precursor's carbon has no sink in the model's main runs, so any that stays shuts the face, and limits the growth by assumption. A lack of deposition by the precursor alone, or a window's upper end, is therefore no sign that it's stable. In the other limit, if its carbon can also become graphite with no barrier, which may be too easy, the precursor alone first goes on depositing at 400 °C in rev-vdW-DF2. Only bare C atoms and chains become graphite, so any other fragments can jam the face, and delay that by over 100 K. Near or below the simulated amounts of N*, DFT's layers rebuild the face or react, so their saturation is unsure, and a real face may go on reacting.", "rev-vdW-DF2": 323.0, "r²SCAN+rVV10": 323.0, "optB88-vdW": 323.0}, {"member": "TiSi(210)", "note": "None up to 923 K in RPBE. Perhaps lower in rev-vdW-DF2, r²SCAN+rVV10 and optB88-vdW. The precursor's carbon has no sink in the model's main runs, so any that stays shuts the face, and limits the growth by assumption. A lack of deposition by the precursor alone, or a window's upper end, is therefore no sign that it's stable. In the other limit, if its carbon can also become graphite with no barrier, which may be too easy, the precursor alone first goes on depositing at 400 °C in rev-vdW-DF2. Only bare C atoms and chains become graphite, so any other fragments can jam the face, and delay that by over 100 K.", "rev-vdW-DF2": 323.0, "r²SCAN+rVV10": 323.0, "optB88-vdW": 323.0}], "agreement": {"margin": 25.0, "all methods": {"on_each_member's_sign": {"agree": 4, "disagree": 0}, "on_each_pair's_order": {"agree": 3, "disagree": 0, "too_close_to_tell": 3}}, "r²SCAN+rVV10 against rev-vdW-DF2": {"on_each_member's_sign": {"agree": 4, "disagree": 0}, "on_each_pair's_order": {"agree": 3, "disagree": 0, "too_close_to_tell": 3}, "mean_difference": 6.25, "mean_absolute_difference_as_percent_of_the_mean_size": 1.8, "mean_absolute_difference_in_changes_between_members_as_percent_of_their_mean_size": 33.3}, "optB88-vdW against rev-vdW-DF2": {"on_each_member's_sign": {"agree": 4, "disagree": 0}, "on_each_pair's_order": {"agree": 3, "disagree": 0, "too_close_to_tell": 3}, "mean_difference": 6.25, "mean_absolute_difference_as_percent_of_the_mean_size": 1.8, "mean_absolute_difference_in_changes_between_members_as_percent_of_their_mean_size": 33.3}}}, {"quantity": "the lowest temperature at which the precursor by itself goes on depositing if its carbon can also become graphite with no barrier, in K", "methods_and_checks": ["Our own mean-field simulations of thermal ALD on one face of the film, every 25 °C from 50 to 650 °C, with rate constants from plane-wave DFT: rev-vdW-DF2's structures and vibrations, and each functional's single points. Doses are 10 Pa of the precursor for 2 s and 100 Pa of each co-reactant for 10 s. optB88-vdW is close kin to rev-vdW-DF2, and RPBE has no dispersion, which can give a molecule a false barrier to landing. The model has only the film's own surface and buries free carbon only where a quantity says so, so it can miss the decomposition that ends a real window. It assumes that by-products never return, so that an uphill cycle can run, that a dose of Si or B limits itself, and that just one layer of a compound film can react in a cycle, and mixes freely. It also assumes that H and a co-reactant's own species don't crowd the precursor's, though in DFT's layers they do. Many windows rest on that, so a note gives rev-vdW-DF2's value with shared crowding where it differs. Each cycle has its own list of steps, whose choice can change a carbon-bearing precursor's growth hundreds of times, and decide whether there is any. A full layer can jam, since a step's products need their whole size in it, which can give a false lack of growth. Growth can be very sensitive to those sizes: making one residue 7% smaller cut one cycle's a hundredfold, and giving fragments that differ only in H their own sizes, in place of one, moved some onsets by over 200 K, in several functionals alike. Growth counts as the film's where it's near its composition, the precursor doesn't go on depositing with its residues, and no one foreign solid stays favoured, with over one atom a nm² of its foreign elements on the face, through all the doses (in unlimited growth, the precursor's) of the last cycle, or of most of the last ones where they swing. One usually is after some dose, so a real film may be impure. Growth doesn't count as self-limited where a longer dose of the precursor, or of a co-reactant with Al or Zn, was found to raise the deposit steeply, to several layers. All four functionals put every checked deposition from a halide, a carbonyl or RuO4 too far uphill, by about half of its enthalpy's mean size, so a lack of growth, or etching, may be false even where they agree. This model missed our pass mark against published processes (70% of each outcome right, and temperatures within 50 K, better than guessing their median and 75% in order). So did an earlier version, whose cases guided its changes. It ran at its own doses, on flat faces, and is fitted to no case, but wasn't built blind to any. Growth counted, self-limited or not, at any temperature that the paper tried, unless one foreign solid stayed favoured. The figures are rev-vdW-DF2's. Its new cases are too few for a pass. Of 6 processes that grew the metal, it grew it in 3, but all of those are just old cases with one more dose. In 6 that grew an oxide or a nitride, it grew no metal, but nothing else either. For 7 precursors, its temperatures of decomposition were a mean 219 K from the published ones (42% of the absolute temperature; +162 K with its sign), or 120 K (23%; +40 K) if their carbon can become graphite, against 85 K for guessing their median. Many of the published ones are only upper bounds, and one is disputed. On the old cases, which are no test of the changes, it grew the metal in 19 of the 24 that did (RPBE in 4, and rev-vdW-DF2 in 2 if every adsorbate crowds every other), and wrongly in 3 of the 11 that didn't. It was off by 78 K (16%; +58 K) in 18 lowest reported temperatures of growth, against 47 K for guessing, and by 267 K (50%; +255 K) in 8 of decomposition, or 126 K (24%; +37 K) with graphite, against 86 K. Temperatures outside 50 to 650 °C count as those ends, and without graphite 9 of the 15 precursors didn't decompose below 650 °C. Most of the processes that grew the metal burn the ligands of Ru, Rh or Ir, and none confirms the model's growth from a chloride, or of a silicide or an aluminide. The model also missed our pass mark on published processes for Co, Cu, Ni, Pt, W and four nitrides, with no silicide or aluminide among them. They were listed beforehand, but the model was then changed after runs on closely related cycles, and a few weren't calculated. In rev-vdW-DF2 it grew the metal in 13 of 15 that did (7 if every adsorbate crowds every other, and 4 in RPBE), though two of those were only a Cu precursor's own decomposition. The count stayed at 13 until more of nitrogen's steps were added, which made it 14, but that came after these results had been seen, so the gain is no test. It grew the metal in just 2 of 12 more that had been set aside as poorer tests. It grew a conducting nitride in 2 of 10 that did, and only from 450 °C. Of 28 that gave an oxide, another nitride or nothing, it wrongly grew the conductor in 11 (4 with that crowding), and nothing in 14. With O₂ or O₃ as the only co-reactant, all 12 processes of Co, Cu, Ni and W really gave oxides, but it gave the metal in 7. It was off by a mean 122 K (23% of the absolute temperature; +89 K with its sign) in 11 lowest reported temperatures of growth, most of all on the nitrides, against 79 K for guessing their median. In 11 temperatures of decomposition, many only bounds and none on Cu or Ni, it was off by 264 K (51%; +264 K), or 135 K (26%; +84 K) with graphite, against 66 K. Those figures count as 650 °C the 2 that didn't grow below that, and the 7 that didn't decompose (1 with graphite)."], "members": [{"member": "C49-TiSi₂(021)", "note": "No temperature can be given in RPBE. With shared crowding, none. The precursor's carbon has no sink in the model's main runs, so any that stays shuts the face, and limits the growth by assumption. A lack of deposition by the precursor alone, or a window's upper end, is therefore no sign that it's stable. In the other limit, if its carbon can also become graphite with no barrier, which may be too easy, the precursor alone first goes on depositing at 575 °C in rev-vdW-DF2. Only bare C atoms and chains become graphite, so any other fragments can jam the face, and delay that by over 100 K.", "rev-vdW-DF2": 848.0, "r²SCAN+rVV10": 923.0, "optB88-vdW": 848.0}, {"member": "C54-TiSi₂(111)", "note": "No temperature can be given in RPBE. With shared crowding, none. The precursor's carbon has no sink in the model's main runs, so any that stays shuts the face, and limits the growth by assumption. A lack of deposition by the precursor alone, or a window's upper end, is therefore no sign that it's stable. In the other limit, if its carbon can also become graphite with no barrier, which may be too easy, the precursor alone first goes on depositing at 575 °C in rev-vdW-DF2. Only bare C atoms and chains become graphite, so any other fragments can jam the face, and delay that by over 100 K.", "rev-vdW-DF2": 848.0, "r²SCAN+rVV10": 773.0, "optB88-vdW": 723.0}, {"member": "C54-TiSi₂(131)", "note": "No temperature can be given in RPBE. As the precursor lands, a ligand already lets go of much of its hold on the metal, so its binding includes that, and its first barriers aren't those of the whole molecule. Whether a search finds such a form is partly chance, and can make similar precursors' binding differ by over 2 eV. The precursor's carbon has no sink in the model's main runs, so any that stays shuts the face, and limits the growth by assumption. A lack of deposition by the precursor alone, or a window's upper end, is therefore no sign that it's stable. In the other limit, if its carbon can also become graphite with no barrier, which may be too easy, the precursor alone first goes on depositing at 400 °C in rev-vdW-DF2. Only bare C atoms and chains become graphite, so any other fragments can jam the face, and delay that by over 100 K. Near or below the simulated amounts of N*, DFT's layers rebuild the face or react, so their saturation is unsure, and a real face may go on reacting.", "rev-vdW-DF2": 673.0, "r²SCAN+rVV10": 898.0, "optB88-vdW": 648.0}, {"member": "TiSi(210)", "note": "No temperature can be given in RPBE. With shared crowding, 648 K. The precursor's carbon has no sink in the model's main runs, so any that stays shuts the face, and limits the growth by assumption. A lack of deposition by the precursor alone, or a window's upper end, is therefore no sign that it's stable. In the other limit, if its carbon can also become graphite with no barrier, which may be too easy, the precursor alone first goes on depositing at 400 °C in rev-vdW-DF2. Only bare C atoms and chains become graphite, so any other fragments can jam the face, and delay that by over 100 K.", "rev-vdW-DF2": 673.0, "r²SCAN+rVV10": 873.0, "optB88-vdW": 548.0}], "agreement": {"margin": 25.0, "all methods": {"on_each_member's_sign": {"agree": 4, "disagree": 0}, "on_each_pair's_order": {"agree": 1, "disagree": 2, "too_close_to_tell": 3}}, "r²SCAN+rVV10 against rev-vdW-DF2": {"on_each_member's_sign": {"agree": 4, "disagree": 0}, "on_each_pair's_order": {"agree": 1, "disagree": 2, "too_close_to_tell": 3}, "mean_difference": 106.0, "mean_absolute_difference_as_percent_of_the_mean_size": 18.9, "mean_absolute_difference_in_changes_between_members_as_percent_of_their_mean_size": 146.4}, "optB88-vdW against rev-vdW-DF2": {"on_each_member's_sign": {"agree": 4, "disagree": 0}, "on_each_pair's_order": {"agree": 4, "disagree": 0, "too_close_to_tell": 2}, "mean_difference": -68.8, "mean_absolute_difference_as_percent_of_the_mean_size": 9.0, "mean_absolute_difference_in_changes_between_members_as_percent_of_their_mean_size": 67.9}}}, {"quantity": "the width of the film's window of self-limited growth up to 400 °C, in K (25 for each temperature in it)", "methods_and_checks": ["Our own mean-field simulations of thermal ALD on one face of the film, every 25 °C from 50 to 650 °C, with rate constants from plane-wave DFT: rev-vdW-DF2's structures and vibrations, and each functional's single points. Doses are 10 Pa of the precursor for 2 s and 100 Pa of each co-reactant for 10 s. optB88-vdW is close kin to rev-vdW-DF2, and RPBE has no dispersion, which can give a molecule a false barrier to landing. The model has only the film's own surface and buries free carbon only where a quantity says so, so it can miss the decomposition that ends a real window. It assumes that by-products never return, so that an uphill cycle can run, that a dose of Si or B limits itself, and that just one layer of a compound film can react in a cycle, and mixes freely. It also assumes that H and a co-reactant's own species don't crowd the precursor's, though in DFT's layers they do. Many windows rest on that, so a note gives rev-vdW-DF2's value with shared crowding where it differs. Each cycle has its own list of steps, whose choice can change a carbon-bearing precursor's growth hundreds of times, and decide whether there is any. A full layer can jam, since a step's products need their whole size in it, which can give a false lack of growth. Growth can be very sensitive to those sizes: making one residue 7% smaller cut one cycle's a hundredfold, and giving fragments that differ only in H their own sizes, in place of one, moved some onsets by over 200 K, in several functionals alike. Growth counts as the film's where it's near its composition, the precursor doesn't go on depositing with its residues, and no one foreign solid stays favoured, with over one atom a nm² of its foreign elements on the face, through all the doses (in unlimited growth, the precursor's) of the last cycle, or of most of the last ones where they swing. One usually is after some dose, so a real film may be impure. Growth doesn't count as self-limited where a longer dose of the precursor, or of a co-reactant with Al or Zn, was found to raise the deposit steeply, to several layers. All four functionals put every checked deposition from a halide, a carbonyl or RuO4 too far uphill, by about half of its enthalpy's mean size, so a lack of growth, or etching, may be false even where they agree. This model missed our pass mark against published processes (70% of each outcome right, and temperatures within 50 K, better than guessing their median and 75% in order). So did an earlier version, whose cases guided its changes. It ran at its own doses, on flat faces, and is fitted to no case, but wasn't built blind to any. Growth counted, self-limited or not, at any temperature that the paper tried, unless one foreign solid stayed favoured. The figures are rev-vdW-DF2's. Its new cases are too few for a pass. Of 6 processes that grew the metal, it grew it in 3, but all of those are just old cases with one more dose. In 6 that grew an oxide or a nitride, it grew no metal, but nothing else either. For 7 precursors, its temperatures of decomposition were a mean 219 K from the published ones (42% of the absolute temperature; +162 K with its sign), or 120 K (23%; +40 K) if their carbon can become graphite, against 85 K for guessing their median. Many of the published ones are only upper bounds, and one is disputed. On the old cases, which are no test of the changes, it grew the metal in 19 of the 24 that did (RPBE in 4, and rev-vdW-DF2 in 2 if every adsorbate crowds every other), and wrongly in 3 of the 11 that didn't. It was off by 78 K (16%; +58 K) in 18 lowest reported temperatures of growth, against 47 K for guessing, and by 267 K (50%; +255 K) in 8 of decomposition, or 126 K (24%; +37 K) with graphite, against 86 K. Temperatures outside 50 to 650 °C count as those ends, and without graphite 9 of the 15 precursors didn't decompose below 650 °C. Most of the processes that grew the metal burn the ligands of Ru, Rh or Ir, and none confirms the model's growth from a chloride, or of a silicide or an aluminide. The model also missed our pass mark on published processes for Co, Cu, Ni, Pt, W and four nitrides, with no silicide or aluminide among them. They were listed beforehand, but the model was then changed after runs on closely related cycles, and a few weren't calculated. In rev-vdW-DF2 it grew the metal in 13 of 15 that did (7 if every adsorbate crowds every other, and 4 in RPBE), though two of those were only a Cu precursor's own decomposition. The count stayed at 13 until more of nitrogen's steps were added, which made it 14, but that came after these results had been seen, so the gain is no test. It grew the metal in just 2 of 12 more that had been set aside as poorer tests. It grew a conducting nitride in 2 of 10 that did, and only from 450 °C. Of 28 that gave an oxide, another nitride or nothing, it wrongly grew the conductor in 11 (4 with that crowding), and nothing in 14. With O₂ or O₃ as the only co-reactant, all 12 processes of Co, Cu, Ni and W really gave oxides, but it gave the metal in 7. It was off by a mean 122 K (23% of the absolute temperature; +89 K with its sign) in 11 lowest reported temperatures of growth, most of all on the nitrides, against 79 K for guessing their median. In 11 temperatures of decomposition, many only bounds and none on Cu or Ni, it was off by 264 K (51%; +264 K), or 135 K (26%; +84 K) with graphite, against 66 K. Those figures count as 650 °C the 2 that didn't grow below that, and the 7 that didn't decompose (1 with graphite)."], "members": [{"member": "C49-TiSi₂(021)", "note": "The precursor's carbon has no sink in the model's main runs, so any that stays shuts the face, and limits the growth by assumption. A lack of deposition by the precursor alone, or a window's upper end, is therefore no sign that it's stable. In the other limit, if its carbon can also become graphite with no barrier, which may be too easy, the precursor alone first goes on depositing at 575 °C in rev-vdW-DF2. Only bare C atoms and chains become graphite, so any other fragments can jam the face, and delay that by over 100 K.", "rev-vdW-DF2": 0.0, "r²SCAN+rVV10": 0.0, "optB88-vdW": 0.0, "RPBE": 0.0}, {"member": "C54-TiSi₂(111)", "note": "The precursor's carbon has no sink in the model's main runs, so any that stays shuts the face, and limits the growth by assumption. A lack of deposition by the precursor alone, or a window's upper end, is therefore no sign that it's stable. In the other limit, if its carbon can also become graphite with no barrier, which may be too easy, the precursor alone first goes on depositing at 575 °C in rev-vdW-DF2. Only bare C atoms and chains become graphite, so any other fragments can jam the face, and delay that by over 100 K. Near or below the simulated amounts of Si*, DFT's layers rebuild the face or react, so their saturation is unsure, and a real face may go on reacting.", "rev-vdW-DF2": 0.0, "r²SCAN+rVV10": 0.0, "optB88-vdW": 0.0, "RPBE": 0.0}, {"member": "C54-TiSi₂(131)", "note": "As the precursor lands, a ligand already lets go of much of its hold on the metal, so its binding includes that, and its first barriers aren't those of the whole molecule. Whether a search finds such a form is partly chance, and can make similar precursors' binding differ by over 2 eV. The precursor's carbon has no sink in the model's main runs, so any that stays shuts the face, and limits the growth by assumption. A lack of deposition by the precursor alone, or a window's upper end, is therefore no sign that it's stable. In the other limit, if its carbon can also become graphite with no barrier, which may be too easy, the precursor alone first goes on depositing at 400 °C in rev-vdW-DF2. Only bare C atoms and chains become graphite, so any other fragments can jam the face, and delay that by over 100 K. Near or below the simulated amounts of N* and Si*, DFT's layers rebuild the face or react, so their saturation is unsure, and a real face may go on reacting.", "rev-vdW-DF2": 0.0, "r²SCAN+rVV10": 0.0, "optB88-vdW": 0.0, "RPBE": 0.0}, {"member": "TiSi(210)", "note": "The precursor's carbon has no sink in the model's main runs, so any that stays shuts the face, and limits the growth by assumption. A lack of deposition by the precursor alone, or a window's upper end, is therefore no sign that it's stable. In the other limit, if its carbon can also become graphite with no barrier, which may be too easy, the precursor alone first goes on depositing at 400 °C in rev-vdW-DF2. Only bare C atoms and chains become graphite, so any other fragments can jam the face, and delay that by over 100 K. At 350 to 375 °C in optB88-vdW the cycles don't settle, but swing, and their mean is given. Such swings need the model's uniform layer, and may not be real.", "rev-vdW-DF2": 0.0, "r²SCAN+rVV10": 0.0, "optB88-vdW": 0.0, "RPBE": 0.0}], "agreement": {"margin": 25.0, "all methods but RPBE": {"on_each_member's_sign": {"agree": 0, "disagree": 0, "too_close_to_tell": 4}, "on_each_pair's_order": {"agree": 0, "disagree": 0, "too_close_to_tell": 6}}, "all methods": {"on_each_member's_sign": {"agree": 0, "disagree": 0, "too_close_to_tell": 4}, "on_each_pair's_order": {"agree": 0, "disagree": 0, "too_close_to_tell": 6}}, "r²SCAN+rVV10 against rev-vdW-DF2": {"on_each_member's_sign": {"agree": 0, "disagree": 0, "too_close_to_tell": 4}, "on_each_pair's_order": {"agree": 0, "disagree": 0, "too_close_to_tell": 6}, "mean_difference": 0.0, "mean_absolute_difference_as_percent_of_the_mean_size": null, "mean_absolute_difference_in_changes_between_members_as_percent_of_their_mean_size": null}, "optB88-vdW against rev-vdW-DF2": {"on_each_member's_sign": {"agree": 0, "disagree": 0, "too_close_to_tell": 4}, "on_each_pair's_order": {"agree": 0, "disagree": 0, "too_close_to_tell": 6}, "mean_difference": 0.0, "mean_absolute_difference_as_percent_of_the_mean_size": null, "mean_absolute_difference_in_changes_between_members_as_percent_of_their_mean_size": null}, "RPBE against rev-vdW-DF2": {"on_each_member's_sign": {"agree": 0, "disagree": 0, "too_close_to_tell": 4}, "on_each_pair's_order": {"agree": 0, "disagree": 0, "too_close_to_tell": 6}, "mean_difference": 0.0, "mean_absolute_difference_as_percent_of_the_mean_size": null, "mean_absolute_difference_in_changes_between_members_as_percent_of_their_mean_size": null}}}]}